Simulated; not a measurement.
{"formula": "La4NiGa12", "space_group": "Im-3m", "property": "Bader charges", "method": {"name": "r²SCAN, with Bader's analysis of the density", "program": "our DFT code", "known_error": "In our tests on over 100 crystals, our DFT code's and VASP's mean charges of an element differed by 0.01 e in the median, and by about 0.3 e at most, in perchlorates, where our DFT code's match a calculation with all the electrons."}, "notes": ["Sites are numbered by element in the order of the structure's list, and are given only where an element's atoms differ by 0.05 e or more.", "A Bader charge is not an oxidation state: in a salt it's usually smaller, and in an alloy it also counts how the atoms share the space.", "Our own script averages the atoms' charges, and gives any maximum of the density on a bond between two like atoms of a non-metal or metalloid to those atoms.", "Electrons between the atoms, as in an electride, count as an atom's unless the density has a maximum there."], "values": {"mean_charges_e": {"La": 1.28, "Ni": -0.38, "Ga": -0.4}, "charges_of_unlike_sites_e": {"Ga1": -0.42, "Ga2": -0.37}, "mean_basin_volumes_Å3": {"La": 21.6, "Ni": 16.8, "Ga": 20.4}}, "structure": {"cell": {"a": 8.861}, "sites": [["La", "8c", 0.25, 0.25, 0.25], ["Ni", "2a", 0, 0, 0], ["Ga", "12d", 0.25, 0, 0.5], ["Ga", "12e", 0.2909, 0, 0]], "relaxed_in": "r²SCAN", "starting_structure": "a guess, made by putting other elements into another crystal's structure, and relaxing or resizing it with learned potentials"}, "ground_state": {"method": "r²SCAN", "program": "our DFT code", "energy_above_hull_meV_per_atom": 137, "magnetic_order": "none"}, "run_times": {"this_property": ["Our DFT code, r²SCAN single point with Bader charges (17 atoms, 7×7×7 k-mesh): 26 s on 4 vCPUs (AMD EPYC)."]}}